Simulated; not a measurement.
{"series": "Pairs of an interstitial Li with a defect on a site of Ga in β-Ga2O3, at the charge +2", "what_changes": "the partner", "about": "These values are gathered from the members' own records, and the series may have further members that aren't given here. A pair of members is compared in the methods that have both. The methods disagree on it if two put it in opposite orders, each by more than any stated margin, and it's otherwise too close to tell if one is within that margin. Signs are counted likewise. A percentage is null where the mean size is within the margin. Agreement between methods doesn't show that they're right.", "quantities": [{"quantity": "the relaxation volume with the Fermi level tied to the conduction band's edge, in Å³", "methods_and_checks": ["Plane-wave PAW DFT, from supercells' stresses, with each method on its own lattice. Against measurements, and as a share of their mean size, HSE06 missed the volumes of 12 dopants in Si, Ge, GaAs and diamond by 20% on average, the pressure shifts of 16 levels in Si, Ge, GaAs and InP by 19%, and the traceless dipoles of 6 defects in Si and diamond by 26%, with every clear sign right. Most of those levels' shifts are largely the band's own. No other host was checked, and so no oxide or nitride."], "members": [{"member": "Fe on a site of Ga", "note": "In the search this pair lay above its separated parts at every Fermi level, so it isn't bound, and would last only while they can't move.", "HSE06": 20.0, "DD-r²SCAN": 19.8, "r²SCAN": 19.9}, {"member": "Zn on a site of Ga", "HSE06": 27.7, "DD-r²SCAN": 26.8, "r²SCAN": 26.4}], "agreement": {"margin": 0.7, "all methods": {"on_each_member's_sign": {"agree": 2, "disagree": 0}, "on_each_pair's_order": {"agree": 1, "disagree": 0}}, "DD-r²SCAN against HSE06": {"on_each_member's_sign": {"agree": 2, "disagree": 0}, "on_each_pair's_order": {"agree": 1, "disagree": 0}, "mean_difference": -0.55, "mean_absolute_difference_as_percent_of_the_mean_size": 2.3, "mean_absolute_difference_in_changes_between_members_as_percent_of_their_mean_size": 9.1}, "r²SCAN against HSE06": {"on_each_member's_sign": {"agree": 2, "disagree": 0}, "on_each_pair's_order": {"agree": 1, "disagree": 0}, "mean_difference": -0.7, "mean_absolute_difference_as_percent_of_the_mean_size": 2.9, "mean_absolute_difference_in_changes_between_members_as_percent_of_their_mean_size": 15.6}}}]}